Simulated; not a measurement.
{"series": "The wires of Al3Sc (L12) along [110]", "what_changes": "the diameter, and with it the cross-section's shape and any surplus element", "about": "These values are gathered from the members' own records, and the series may have further members that aren't given here. A pair of members is compared in the methods that have both. The methods disagree on it if two put it in opposite orders, each by more than any stated margin, and it's otherwise too close to tell if one is within that margin. Signs are counted likewise. A percentage is null where the mean size is within the margin. Agreement between methods doesn't show that they're right.", "quantities": [{"quantity": "the ballistic conductance per area along [110], in 1/(fΩ m²)", "methods_and_checks": ["Plane-wave DFT in VASP, for perfect, free-standing cuts through the crystal, relaxed in r²SCAN in their shortest repeat, and scaled to each other method's lattice. Sizes are nominal. The ballistic conductance counts the open channels at 300 K, and isn't a resistivity. It hasn't been checked against measurements."], "members": [{"member": "0.47 nm, of Al4Sc2", "r²SCAN": 0.918, "PBEsol": 1.0, "RPBE": 0.966}, {"member": "0.55 nm, of Al6Sc2", "note": "In r²SCAN two starts ended in different states of the spins. ", "r²SCAN": 1.11, "PBEsol": 1.31, "RPBE": 1.3}, {"member": "0.78 nm, of Al12Sc4", "note": "It has moments in r²SCAN, unlike the bulk in these runs. r²SCAN tends to overestimate a metal's moments, so they may be too large or spurious. The methods differ by over half on the largest moment, which is part of their spread. Its moments gain only 11 meV, on few k-points, and weren't checked on denser ones, which removed some such gains in other wires.", "r²SCAN": 0.624, "PBEsol": 0.723, "RPBE": 0.727}, {"member": "0.95 nm, of Al18Sc6", "r²SCAN": 0.558, "PBEsol": 0.595, "RPBE": 0.561}, {"member": "1.16 nm, of Al27Sc9", "r²SCAN": 0.383, "PBEsol": 0.409, "RPBE": 0.368}, {"member": "1.55 nm, of Al48Sc16", "r²SCAN": 0.295, "PBEsol": 0.293, "RPBE": 0.293}, {"member": "2.03 nm, of Al82Sc28", "PBEsol": 0.314, "RPBE": 0.304}]}, {"quantity": "the excess energy over the bulk and any surplus element, for the nominal surface, in J/m²", "methods_and_checks": ["Plane-wave DFT in VASP, for perfect, free-standing cuts through the crystal, relaxed in r²SCAN in their shortest repeat, and scaled to each other method's lattice. Sizes are nominal. The ballistic conductance counts the open channels at 300 K, and isn't a resistivity. It hasn't been checked against measurements."], "members": [{"member": "0.47 nm, of Al4Sc2", "r²SCAN": 1.6, "PBEsol": 1.68, "RPBE": 1.36}, {"member": "0.55 nm, of Al6Sc2", "note": "In r²SCAN two starts ended in different states of the spins. ", "r²SCAN": 1.49, "PBEsol": 1.57, "RPBE": 1.25}, {"member": "0.78 nm, of Al12Sc4", "note": "It has moments in r²SCAN, unlike the bulk in these runs. r²SCAN tends to overestimate a metal's moments, so they may be too large or spurious. The methods differ by over half on the largest moment, which is part of their spread. Its moments gain only 11 meV, on few k-points, and weren't checked on denser ones, which removed some such gains in other wires.", "r²SCAN": 1.54, "PBEsol": 1.61, "RPBE": 1.3}, {"member": "0.95 nm, of Al18Sc6", "r²SCAN": 1.57, "PBEsol": 1.63, "RPBE": 1.32}, {"member": "1.16 nm, of Al27Sc9", "r²SCAN": 1.58, "PBEsol": 1.64, "RPBE": 1.32}, {"member": "1.55 nm, of Al48Sc16", "r²SCAN": 1.52, "PBEsol": 1.59, "RPBE": 1.27}, {"member": "2.03 nm, of Al82Sc28", "r²SCAN": 1.49, "PBEsol": 1.55, "RPBE": 1.24}], "agreement": {"margin": 0.03, "all methods": {"on_each_member's_sign": {"agree": 7, "disagree": 0}, "on_each_pair's_order": {"agree": 12, "disagree": 0, "too_close_to_tell": 9}}, "PBEsol against r²SCAN": {"on_each_member's_sign": {"agree": 7, "disagree": 0}, "on_each_pair's_order": {"agree": 12, "disagree": 0, "too_close_to_tell": 9}, "mean_difference": 0.0686, "mean_absolute_difference_as_percent_of_the_mean_size": 4.4, "mean_absolute_difference_in_changes_between_members_as_percent_of_their_mean_size": 19.6}, "RPBE against r²SCAN": {"on_each_member's_sign": {"agree": 7, "disagree": 0}, "on_each_pair's_order": {"agree": 12, "disagree": 0, "too_close_to_tell": 9}, "mean_difference": -0.247, "mean_absolute_difference_as_percent_of_the_mean_size": 16.0, "mean_absolute_difference_in_changes_between_members_as_percent_of_their_mean_size": 16.1}}}]}